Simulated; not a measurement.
{"property": "how strain changes a point defect's energies", "host": "rutile GeO2", "formula": "GeO2", "defect": "Al on a site of Ge paired with a vacancy of O", "symbol": "Al_Ge–v_O", "method": "Plane-wave PAW DFT, in a supercell of 144 sites with one k-point away from Γ, Gaussian smearing of 0.01 eV and no symmetry, at 0 K and without vibrations, dispersion or spin–orbit coupling. Each charge starts from its own lowest site, structure and spin, which a search of many sites, rebonded shapes and random moves had found in r²SCAN and HSE06, without strain and with an older build. HSE06 relaxed the atoms to 0.005 eV/Å without strain, and to 0.01 at each strain of the series. DD-r²SCAN and r²SCAN each moved the atoms again, without strain. Each method has its own lattice and elastic constants, and its cutoff's middle is 510 eV in HSE06, 570 eV in DD-r²SCAN and 570 eV in r²SCAN. DD-r²SCAN is a dielectric-dependent global hybrid on r²SCAN, whose 24.9% of exact exchange is the inverse of r²SCAN's optical permittivity. G₀W₀ gives only the slope of the host's gap, on r²SCAN's orbitals and lattice and among 4×4×4 k-points, and warned that its gap or screening isn't converged. Each relaxed cell was searched for lower electronic states. A strained one starts from the unstrained structure and magnetic order, so another form may come lower under strain. Dipoles come from the stress less the perfect supercell's, averaged over the defect's own symmetry. Charged formation energies have Kumagai and Oba's correction, with r²SCAN's static permittivity and its slope in the strain. Their dipoles take the band edge's own slope, in place of the program's estimated offset.", "known_error": "Against measurements, and as a share of their mean size, HSE06 missed the volumes of 12 dopants in Si, Ge, GaAs and diamond by 20% on average, the pressure shifts of 16 levels in Si, Ge, GaAs and InP by 19%, and the traceless dipoles of 6 defects in Si and diamond by 26%, with every clear sign right. Most of those levels' shifts are largely the band's own. No other host was checked, and so no oxide or nitride.", "definitions": "Strain and stress are positive in tension. The conventional cell's a lies along x and its b in the plane of x and y, and tensors are listed as xx, yy, zz, yz, xz and xy. The elastic dipole is minus the formation energy's slope in the strain, with the atoms' chemical potentials fixed. The relaxation volume is that energy's slope in the pressure, where 1 Å³ is 6.24 meV/GPa. It's the crystal's change of volume at a fixed number of sites. An atom's listed neighbours are only its nearest, and may leave out bonds that are over about a tenth longer. So these volumes and the series leave out the new site that a vacancy's atom may take elsewhere, which its formation volume and enthalpy would include. A charged defect's values depend on where its electrons go, and have the Fermi level tied to the valence band's top unless they name the conduction band. Where a strain splits either edge, dipoles and slopes take its mean, while the series takes the highest valence state and the lowest conduction one. Under biaxial strain the crystal is a film on the named plane with a free face, and under uniaxial stress a bar along the named direction with free sides, both by linear elasticity. The values hold only for the printed form and its copies under the host's symmetry. Any form on an unlike site or along an unlike bond wasn't strained, though it can lie close in energy and have slopes of the other sign.", "notes": [], "host_crystal": {"space_group": "P4_2/mnm", "a_b_c_Å": {"HSE06": [4.408, 4.408, 2.861], "DD-r²SCAN": [4.369, 4.369, 2.844], "r²SCAN": [4.412, 4.412, 2.87]}, "volume_per_atom_Å3": {"HSE06": 9.27, "DD-r²SCAN": 9.05, "r²SCAN": 9.31}, "bulk_modulus_GPa": {"HSE06": 244, "DD-r²SCAN": 274, "r²SCAN": 241}, "elastic_constants_in_HSE06_GPa": {"C11": 330, "C12": 179, "C13": 183, "C33": 603, "C44": 158, "C66": 261}, "band_gap_eV": {"HSE06": 3.85, "DD-r²SCAN": 5.43, "r²SCAN": 2.5}, "gap_under_pressure_meV_per_GPa": {"HSE06": 52.8, "DD-r²SCAN": 52.1, "r²SCAN": 51.4, "G₀W₀": 64.3}, "dipole_to_add_per_unit_charge_for_the_conduction_band_in_HSE06_eV": [11.6, 11.6, 20.1, 0.0, 0.0, 0.0]}, "states": [{"charge": 1, "net_spin_μB": 0, "structure_in_HSE06": {"point_group_within_0.1_Å": "m", "in_words": "One Al has 5 O at 1.76 to 1.89 Å, and lies 0.23 Å from a site of Ge, which in the perfect crystal has 6 neighbours at a mean 1.89 Å. A site of O, which in the perfect crystal has 3 neighbours at a mean 1.89 Å, is empty, with 1 Al at 2.10 Å and 2 Ge at 2.11 to 2.17 Å from its middle.", "nearest_atoms_Å": ["Al -0.49 0.49 0.80", "O -1.26 1.26 2.17", "O -1.12 1.12 -0.80", "O 0.46 -0.46 2.08", "O -1.67 -0.98 0.63", "O 0.98 1.67 0.63", "Ge -0.51 0.51 -2.36", "Ge 2.02 -2.02 -0.79"]}, "Bader_charges_and_volumes_in_HSE06": "Al +2.59 e and 3.6 Å³; the perfect host's Ge +2.64 e and 5.9 Å³; the perfect host's O -1.32 e and 11.0 Å³", "elastic_dipole_eV": {"HSE06": [1.9, 1.9, 3.3, -0.4, 0.4, -7.4], "DD-r²SCAN": [1.7, 1.7, 3.7, -0.5, 0.5, -7.5], "r²SCAN": [1.4, 1.4, 3.0, -0.4, 0.4, -6.8]}, "relaxation_volume_Å3": {"HSE06": 1.4, "DD-r²SCAN": 1.2, "r²SCAN": 1.1}, "relaxation_volume_with_the_Fermi_level_at_the_conduction_band_Å3": {"HSE06": 9.8, "DD-r²SCAN": 9.6, "r²SCAN": 9.3}, "slopes_of_the_formation_energy": {"meV_per_%_of_biaxial_strain": {"(0 0 1)": {"HSE06": -18, "DD-r²SCAN": -12, "r²SCAN": -10}}, "meV_per_%_of_strain_under_uniaxial_stress": {"[1 0 0]": {"HSE06": -5, "DD-r²SCAN": -3, "r²SCAN": -3}}}}, {"charge": -1, "net_spin_μB": 0, "structure_in_HSE06": {"point_group_within_0.1_Å": "mm2", "in_words": "One Al has 5 O at 1.79 to 1.86 Å, and lies 0.20 Å from a site of Ge, which in the perfect crystal has 6 neighbours at a mean 1.88 Å. A site of O, which in the perfect crystal has 3 neighbours at a mean 1.89 Å, is empty, with 2 Ge at 1.75 Å and 1 Al at 2.11 Å from its middle.", "nearest_atoms_Å": ["Al 0.75 -0.75 0.00", "Ge -1.56 1.56 -1.31", "Ge -1.56 1.56 1.31", "O 2.01 -2.01 0.00", "O -0.27 -1.43 -1.40", "O 1.43 0.27 -1.40", "O -0.27 -1.43 1.40", "O 1.43 0.27 1.40"]}, "Bader_charges_and_volumes_in_HSE06": "Al +2.58 e and 3.5 Å³", "elastic_dipole_eV": {"HSE06": [4.5, 4.5, -6.8, 0.0, 0.0, -3.7], "DD-r²SCAN": [4.4, 4.4, -8.1, 0.0, 0.0, -3.6], "r²SCAN": [4.7, 4.7, -6.1, 0.0, 0.0, -3.6]}, "relaxation_volume_Å3": {"HSE06": 1.9, "DD-r²SCAN": 1.3, "r²SCAN": 2.0}, "relaxation_volume_with_the_Fermi_level_at_the_conduction_band_Å3": {"HSE06": -6.6, "DD-r²SCAN": -7.0, "r²SCAN": -6.3}, "slopes_of_the_formation_energy": {"meV_per_%_of_biaxial_strain": {"(0 0 1)": {"HSE06": -131, "DD-r²SCAN": -137, "r²SCAN": -131}}, "meV_per_%_of_strain_under_uniaxial_stress": {"[1 0 0]": {"HSE06": -36, "DD-r²SCAN": -36, "r²SCAN": -35}}}}], "levels": [{"transition": "(+1/-1)", "notes": ["These charges' lowest forms are different centres, on unlike sites, along unlike axes or with their parts exchanged. So this level and its shifts hold only if the defect can move from one to the other."], "above_the_valence_band_eV": {"HSE06": 2.96, "DD-r²SCAN": 3.63, "r²SCAN": 1.96}, "growth_of_its_distance_from_the_valence_band_meV_per_GPa": {"HSE06": 2, "DD-r²SCAN": 0, "r²SCAN": 3}, "growth_of_its_distance_from_the_conduction_band_meV_per_GPa": {"HSE06": 51, "DD-r²SCAN": 52, "r²SCAN": 49}}], "agreement_of_the_methods": "Each of the defect's volumes and slopes has 3 methods. Of the 8 that aren't close to zero, they agree on every sign, and their range is a median 8% of the largest size. They agree on the order of the charges' volumes.", "series_in_HSE06": {"hydrostatic_pressure": {"volume_change_%": [-1.5, 0.0, 1.5], "pressure_GPa": [3.84, 0.0, -3.49], "band_gap_eV": [4.052, 3.854, 3.665], "charge_+1": {"change_in_formation_energy_meV": [25, 0, -39], "the_same_at_the_conduction_band_meV": [223, 0, -227], "mean_distance_from_Al_to_its_5_nearest_O_Å": [1.836, 1.846, 1.855], "mean_distance_from_an_empty_site_of_O_to_its_neighbours_Å": [2.112, 2.127, 2.142]}, "charge_-1": {"change_in_formation_energy_meV": [37, 0, -51], "mean_distance_from_Al_to_its_5_nearest_O_Å": [1.837, 1.843, 1.85], "mean_distance_from_an_empty_site_of_O_to_its_neighbours_Å": [1.844, 1.869, 1.895]}, "(+1/-1)_between_different_centres_above_the_valence_band_eV": [2.962, 2.956, 2.95]}, "biaxial_strain_on_(0 0 1)": {"strain_%": [-2.0, -1.0, 0.0, 1.0, 2.0], "stress_GPa": [-8.97, -4.23, 0.0, 3.73, 6.98], "volume_change_per_unit_strain": 1.39, "band_gap_eV": [4.126, 3.977, 3.854, 3.756, 3.685], "rise_of_the_valence_top_beyond_its_mean_slope_meV": [-15, -4, 0, -4, -15], "charge_+1": {"change_in_formation_energy_meV": [-19, 5, 0, -34, -102], "the_same_at_the_conduction_band_meV": [253, 128, 0, -131, -270], "mean_distance_from_Al_to_its_5_nearest_O_Å": [1.831, 1.838, 1.846, 1.852, 1.858], "mean_distance_from_an_empty_site_of_O_to_its_neighbours_Å": [2.102, 2.114, 2.127, 2.138, 2.147]}, "charge_-1": {"change_in_formation_energy_meV": [238, 128, 0, -139, -284], "mean_distance_from_Al_to_its_5_nearest_O_Å": [1.84, 1.842, 1.843, 1.845, 1.846], "mean_distance_from_an_empty_site_of_O_to_its_neighbours_Å": [1.815, 1.843, 1.869, 1.895, 1.92]}, "(+1/-1)_between_different_centres_above_the_valence_band_eV": [3.085, 3.017, 2.956, 2.903, 2.865]}, "uniaxial_stress_along_[1 0 0]": {"strain_%": [-1.0, 0.0, 1.0], "stress_GPa": [-2.19, 0.0, 2.19], "volume_change_per_unit_strain": 0.38, "band_gap_eV": [3.891, 3.854, 3.829], "rise_of_the_valence_top_beyond_its_mean_slope_meV": [-7, 0, -6], "charge_+1": {"change_in_formation_energy_meV": [-4, 0, -14], "the_same_at_the_conduction_band_meV": [33, 0, -39], "mean_distance_from_Al_to_its_5_nearest_O_Å": [1.844, 1.846, 1.848], "mean_distance_from_an_empty_site_of_O_to_its_neighbours_Å": [2.124, 2.127, 2.131]}, "charge_-1": {"change_in_formation_energy_meV": [42, 0, -32], "mean_distance_from_Al_to_its_5_nearest_O_Å": [1.843, 1.843, 1.843], "mean_distance_from_an_empty_site_of_O_to_its_neighbours_Å": [1.862, 1.869, 1.877]}, "(+1/-1)_between_different_centres_above_the_valence_band_eV": [2.979, 2.956, 2.947]}}, "run_times": ["HSE06 relaxation and search for lower states of the perfect supercell, in the DFT code (144 atoms): 21 s on one H200.", "HSE06 relaxation and search for lower states, in the DFT code, 2 runs (143 atoms): 25 to 31 s each on one H100.", "HSE06 relaxations and searches for lower states under strain of the perfect supercell, in the DFT code, 2 runs (144 atoms): 35 to 42 s each on one H200.", "HSE06 relaxations and searches for lower states under strain of the perfect supercell, in the DFT code (144 atoms): 75 s on one H100.", "HSE06 relaxations and searches for lower states under strain, in the DFT code, 2 runs (143 atoms): 144 to 149 s each on one H100.", "DD-r²SCAN relaxation and search for lower states of the perfect supercell, in the DFT code (144 atoms): 28 s on one H200.", "DD-r²SCAN relaxation and search for lower states, in the DFT code, 2 runs (143 atoms): 33 s each on one H100.", "r²SCAN relaxation and search for lower states of the perfect supercell, in the DFT code (144 atoms): 155 s on 8 vCPUs (Intel Xeon).", "r²SCAN relaxation and search for lower states, in the DFT code, 2 runs (143 atoms): 150 to 176 s each on 8 vCPUs (AMD EPYC 9755)."]}